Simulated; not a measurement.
{"formula": "Sc2Ir3Si5", "space_group": "Ibam", "property": "orbital make-up of the electronic states", "method": {"name": "r²SCAN, with Löwdin's projections of the states", "program": "our DFT code", "known_error": "In our tests on 61 crystals, our DFT code and VASP agreed within 0.05 eV on a centre and 1 point on a share nine times in ten, but another choice of orbitals often changes a share by 10 to 60% of itself, and typically moves a centre by 0.1 eV, or by 0.3 for an early metal's d and 0.7 for a metal's p."}, "notes": ["Our DFT code projects the states on free atoms' orbitals, made orthogonal by Löwdin's method, and our own script averages over energy, so counts and shares are approximate.", "A shell's centre is the mean energy of the middle 80% of its filled states, over all its element's atoms, and its marks are the means around their 10% and 90% points. Its count includes its share of the bonds, so a formally empty shell has one too.", "Energies are from the Fermi level, and states are counted down to −12 eV, or −17 for Sc 3d and Si 3p. A shell may have gaps between its marks, so its centre is a mean and needn't be a level. Weight in a distant band can pull a mark far out, and the centre too.", "Densities of states are of both spins, and are converged to about 5%, except beside narrow peaks and in dips. Those at the Fermi level are averaged over about 0.1 eV, so beside a steep edge they take in its tail.", "The rest of the states lies in shells that aren't named, such as most elements' outer s, or in no orbital, as between the atoms. Most metals' empty p shells aren't projected on, so their neighbours' counts and shares take in part of that weight.", "The d shell of Sc is wide enough to take in part of the neighbours' states, so its weight in the filled states and at the Fermi level can be too high.", "These states are calculated without spin–orbit coupling, which would split Ir 5d."], "values": {"filled_shells": {"Sc 3d": {"electrons_per_atom": 1.9, "centre_eV": -2.27, "lower_mark_eV": -6.9, "upper_mark_eV": -0.3}, "Ir 5d": {"electrons_per_atom": 8.1, "centre_eV": -3.9, "lower_mark_eV": -6.5, "upper_mark_eV": -1.7}, "Si 3p": {"electrons_per_atom": 2.9, "centre_eV": -4.5, "lower_mark_eV": -8.7, "upper_mark_eV": -1.0}}, "states_at_the_fermi_level_per_eV_per_atom": 0.34, "mean_states_per_eV_per_atom_in_ranges_from_the_fermi_level": {"−1.5 to 0 eV": 0.45, "−0.3 to 0 eV": 0.39, "0 to 0.3 eV": 0.33, "0 to 1.5 eV": 0.3}, "shares_at_the_fermi_level_percent": {"Si 3p": 32, "Sc 3d": 31, "Ir 5d": 22, "the rest": 15}, "states_at_the_fermi_level_per_eV_per_atom_of_its_element": {"Sc 3d": 0.53, "Ir 5d": 0.25, "Si 3p": 0.22}}, "structure": {"cell": {"a": 9.933, "b": 11.097, "c": 5.707}, "sites": [["Sc", "8j", 0.224, 0.3676, 0], ["Ir", "4a", 0, 0, 0.25], ["Ir", "8j", 0.1176, 0.6395, 0], ["Si", "4b", 0.5, 0, 0.25], ["Si", "8g", 0, 0.2268, 0.25], ["Si", "8j", 0.1566, 0.1043, 0]], "relaxed_in": "r²SCAN", "starting_structure": "a guess, made by putting other elements into another crystal's structure, and relaxing or resizing it with learned potentials"}, "ground_state": {"method": "r²SCAN", "program": "our DFT code", "energy_above_hull_meV_per_atom": 20, "magnetic_order": "none"}, "notes_on_the_results": {"notes": ["Within 1.5 eV of the Fermi level the density of states, per eV and atom and averaged over about 0.1 eV, is highest (0.53) at −1.05 eV. Within 1.5 eV of the Fermi level it is lowest (0.21) at +0.55 eV."]}, "run_times": {"this_property": ["Our DFT code, r²SCAN single point with density of states (20 atoms, 7×7×7 k-mesh, 13×13×13 k-mesh for the density of states): 87 s on 16 vCPUs (AMD EPYC)."]}}